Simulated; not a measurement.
{"reaction": "Ru(acac)2(CO)2 + AlH3 → RuH(acac)(CO)2 + AlH2(acac)", "what": "Exchange of ligands in the gas: acac on Ru changes places with H on the Al of AlH3.", "abbreviations": {"acac": "acetylacetonate, C5H7O2"}, "about": "One reaction of two uncharged molecules in the gas. The first is a precursor for atomic layer or chemical vapour deposition, a fragment of one or the product of its earlier exchanges, and the other a co-reactant, etchant, by-product or radical that it may meet. Such reactions run where doses overlap, and are only analogues of those on a surface. The reaction was listed by rule, so the same pair may react faster in another way, and its molecules may never have been made. Each is taken as a monomer, though some, such as BH3 and many of Al's, dimerise. Formulas show which atoms are joined, and no multiple bonds.", "method": {"program": "PySCF 2.15.1, in Gaussian basis sets with density fitting. Elements beyond Kr have scalar-relativistic core potentials, and lighter ones no relativity.", "search": "The learned potential OrbMol-v2 searched each molecule's shapes, conformers and spins. It sought the path from random guesses with the bonds half made, and by drawing the free molecules together, and followed each saddle down on both sides. Isomers of one complex are taken to interconvert freely.", "structures": "The lowest few forms of each molecule and the lowest path's saddles were relaxed in ωB97X-D3(BJ), in def2-TZVP with def2-SVP on C and H. So were that path's intermediates, and the reactants' complex and the deepest one where the potential binds them by over 34 kJ/mol, in one whole spin. That functional also gave the harmonic vibrations (by finite differences), the dipoles, the Mayer bond orders and the Hirshfeld charges, whose free atoms are spherical, spin-restricted Hartree–Fock ones. A structure that is marked as repeated is ωB97X-V's instead, as are its vibrations.", "energies": "Single points on those structures in def2-TZVPD, with no counterpoise correction. ωB97M-V is the main method, and each molecule has the spin that is lowest in it. Open shells are unrestricted, and so is a singlet saddle, pair's complex or molecule with a partly filled d shell, where ωB97X-D3(BJ) finds that lower. Those states were tested for stability only in that functional, from which the others start. The d⁰ molecules of Cr, Ru and Os were tested too, unless a doubt says otherwise, but are taken as open shells only where all four functionals prefer that by 8 kJ/mol or more, since exact exchange favours it. Other singlet molecules are restricted and untested. r²SCAN has no exact exchange, and usually puts barriers too low. Spin–orbit coupling is left out, but for the levels of free O, OH and halogen atoms, which are from separate first-order PBE0 runs in our DFT code.", "thermal_terms": "Ideal gases at 1 bar, of rigid rotors with unscaled harmonic vibrations, each in one conformer. The entropy of modes under about 100 cm⁻¹ is damped by Grimme's formula. All the methods share these terms.", "rates": "Transition-state theory from the free reactants over each saddle, with Eckart's tunnelling. That is in series with their meeting, as hard spheres 5 Å across, and with the products' parting, by detailed balance with such a meeting (or for a single product, with its falling apart at kT/h). They're forward rates, in the limit of high pressure, with any complex in a steady state. An error of 10 kJ/mol changes one eightfold at 300 °C. The shared entropies' error can be tenfold too, and isn't in the spread."}, "known_errors": ["Against measurements on small molecules, ωB97M-V missed three of our five marks. Its reaction enthalpies are off by 7 kJ/mol on average (8%) in 27 cases with no transition metal, which passed, and by 20 (24%) in 14 with one, which missed. Its 16 rates of abstraction are off threefold on average, which passed. Its 12 other rates are off twentyfold, and their changes between like cases by 106%, which missed. The worst are its only two of transition metals: Ti(NMe2)4 with NH3 is ten million times too slow, for no known reason, and Fe(CO)4 with H2, which changes spin, 20,000 times too fast. Its 20 activation energies are off by 7 kJ/mol (42%), which missed. In that order CCSD(T), which lacks that Ti case, is off by 6%, 16%, elevenfold, eightfold and 21%. Four more cases have no calculated rate. Nearly all the rates are of silanes and germanes, and none is of Mo, W, Ru, Rh or Ir, nor of an exchange between centres, a silylation, an addition to an oxo or a transfer of O.", "In 47 random cases with a rate, most of them small, a separate search from other random starts gave one over ten times higher in 1 (2%), by 300,000 times, and over ten times lower in 2.", "DFT refines only the potential's lowest saddle for a stage, unless that fails. "], "molecules": {"Ru(acac)2(CO)2": {"spin": "singlet", "reacting_bonds": ["Ru–O 2.05 Å, order 0.52; summed over that group's 2 donor atoms, 0.96"], "charges_e": ["Ru +0.45"], "dipole_D": 2.99, "symmetry_number": 2}, "AlH3": {"spin": "singlet", "reacting_bonds": ["Al–H 1.59 Å, order 0.95"], "charges_e": ["Al +0.49"], "dipole_D": 0.0, "symmetry_number": 6}, "RuH(acac)(CO)2": {"spin": "singlet", "reacting_bonds": ["Ru–H 1.54 Å, order 0.95"], "charges_e": ["Ru +0.36"], "dipole_D": 3.61, "symmetry_number": 1}, "AlH2(acac)": {"spin": "singlet", "reacting_bonds": ["Al–O 1.84 Å, order 0.69; summed over that group's 2 donor atoms, 1.38"], "charges_e": ["Al +0.41"], "dipole_D": 5.37, "symmetry_number": 2}}, "reaction_enthalpy_at_298_K_kJ_mol": {"ωB97M-V": -190.7, "PW6B95-D3(BJ)": -203.7, "PBE0-D3(BJ)": -205.7, "r²SCAN-D4": -196.7, "range": "15.0 kJ/mol, 8% of their mean size", "signs": "agree"}, "of_which_zero_point_kJ_mol": 9.6, "reaction_entropy_at_298_K_J_mol_K": 37.2, "ωB97M-V_reaction_free_energy_at_1_bar_kJ_mol": {"100 °C": -205.2, "200 °C": -209.9, "300 °C": -214.6, "400 °C": -219.4}, "paths": [{"whole_spin": "singlet", "tries": 424, "path": "The lowest found. A lower one may exist.", "another_search": "Those tries were in two searches, of which the other found no path.", "stages": [{"repeated": "So it was repeated in ωB97X-V, which gave any structure and vibrations here. ", "saddle_between": "the reactants' complex and an intermediate with both the old and the new bonds, by descents on the potential, whose saddle is like this one", "imaginary_mode_cm-1": "274i", "enthalpy_over_the_free_reactants_at_298_K_kJ_mol": {"ωB97M-V": -48.7, "PW6B95-D3(BJ)": -52.4, "PBE0-D3(BJ)": -46.0, "r²SCAN-D4": -45.3, "range": "7.1 kJ/mol, 15% of their mean size", "signs": "agree"}, "of_which_zero_point_kJ_mol": 4.5, "entropy_at_298_K_J_mol_K": -156.2, "parting": ["Ru–O 2.12 Å, order 0.34; summed over that group's 2 donor atoms, 0.45", "Al–H 1.64 Å, order 0.73"], "forming": ["Ru–H 2.47 Å, order 0.17", "Al–O 1.86 Å, order 0.58"], "charge_on_the_first_reactants_atoms_e": 0.28, "structure_Å": "Ru 0.00 0.00 0.00; C -2.12 3.38 1.50; H -2.00 4.03 2.38; H -3.10 2.87 1.56; H -2.12 4.00 0.59; C -1.04 2.34 1.40; O -1.15 1.61 0.36; C -0.04 2.27 2.39; H -0.11 2.99 3.21; C 1.06 1.40 2.39; C 2.08 1.47 3.49; H 2.10 0.51 4.02; H 1.87 2.28 4.21; H 3.08 1.62 3.05; O 1.29 0.50 1.52; C 2.25 -3.42 2.45; H 2.19 -3.72 3.50; H 2.27 -4.32 1.81; H 3.19 -2.87 2.27; C 1.10 -2.55 2.04; O 1.04 -2.20 0.79; C 0.12 -2.16 2.95; H 0.20 -2.54 3.97; C -1.02 -1.39 2.62; C -2.11 -1.21 3.65; H -2.15 -0.14 3.93; H -3.08 -1.47 3.20; H -1.94 -1.81 4.56; O -1.24 -0.81 1.52; C 1.02 0.95 -1.25; O 1.63 1.56 -1.99; C -1.22 -0.57 -1.34; O -1.96 -0.90 -2.14; Al 2.15 -2.53 -0.67; H 3.64 -2.10 -0.28; H 1.91 -4.04 -1.15; H 1.33 -1.40 -1.53"}, {"no_saddle_in_DFT": "The potential has one between an intermediate with both the old and the new bonds and the products' complex. DFT converged no saddle from it.", "electronic_energy_of_the_potentials_saddle_over_the_free_reactants_kJ_mol": {"ωB97M-V": -177.2, "PW6B95-D3(BJ)": -186.3, "PBE0-D3(BJ)": -180.3, "r²SCAN-D4": -174.3, "range": "12.0 kJ/mol, 7% of their mean size", "signs": "agree"}}], "lowest_complexes_found": [{"what": "the products' complex", "enthalpy_over_the_free_reactants_at_298_K_kJ_mol": {"ωB97M-V": -307.6, "PW6B95-D3(BJ)": -311.7, "PBE0-D3(BJ)": -313.3, "r²SCAN-D4": -307.5, "range": "5.8 kJ/mol, 2% of their mean size", "signs": "agree"}, "entropy_at_298_K_J_mol_K": -158.3, "parting": ["Ru–O 3.54 Å, order 0.00", "Al–H 4.09 Å, order 0.00"], "forming": ["Ru–H 1.61 Å, order 0.90", "Al–O 1.83 Å, order 0.75; summed over that group's 2 donor atoms, 1.41"], "other_bonds_between_the_two": ["Ru–Al 2.73 Å, order 0.31", "Ru–H 1.77 Å, order 0.46", "O–Al 2.00 Å, order 0.41"], "charge_on_the_first_reactants_atoms_e": 0.07}, {"what": "an intermediate with both the old and the new bonds", "enthalpy_over_the_free_reactants_at_298_K_kJ_mol": {"ωB97M-V": -164.1, "PW6B95-D3(BJ)": -169.1, "PBE0-D3(BJ)": -168.3, "r²SCAN-D4": -165.8, "range": "5.0 kJ/mol, 3% of their mean size", "signs": "agree"}, "entropy_at_298_K_J_mol_K": -145.9, "parting": ["Ru–O 2.11 Å, order 0.31", "Al–H 1.78 Å, order 0.34"], "forming": ["Ru–H 1.63 Å, order 0.60", "Al–O 1.80 Å, order 0.74; summed over that group's 2 donor atoms, 0.79"], "other_bonds_between_the_two": ["Ru–Al 2.83 Å, order 0.29"], "charge_on_the_first_reactants_atoms_e": 0.12}, {"what": "the reactants' complex", "enthalpy_over_the_free_reactants_at_298_K_kJ_mol": {"ωB97M-V": -103.6, "PW6B95-D3(BJ)": -103.1, "PBE0-D3(BJ)": -97.1, "r²SCAN-D4": -95.1, "range": "8.5 kJ/mol, 9% of their mean size", "signs": "agree"}, "entropy_at_298_K_J_mol_K": -157.6, "parting": ["Ru–O 2.07 Å, order 0.47; summed over that group's 2 donor atoms, 0.70", "Al–H 1.60 Å, order 0.95"], "forming": ["Ru–H 3.35 Å, order 0.00", "Al–O 1.95 Å, order 0.45"], "charge_on_the_first_reactants_atoms_e": 0.34}]}], "rates": {"°C": [100, 200, 300, 400], "log10_rate_constant_cm3_per_molecule_and_s": {"ωB97M-V": [-9.4, -9.5, -9.9, -10.3], "PW6B95-D3(BJ)": [-9.4, -9.4, -9.7, -10.1], "PBE0-D3(BJ)": [-9.4, -9.6, -10.1, -10.5], "r²SCAN-D4": [-9.4, -9.7, -10.1, -10.6], "range": [0.0, 0.3, 0.4, 0.5]}, "ωB97M-V_log10_chance_per_collision": [0.0, -0.2, -0.6, -1.1], "ωB97M-V_limited_at_300_°C_by": "a saddle", "ωB97M-V_tunnelling_factor_at_the_highest_saddle": [1.0, 1.0, 1.0, 1.0]}, "doubts": ["Some of these results are doubtful; see the notes after them."], "notes_on_the_results": {"doubts": ["A stage of the singlet path has no saddle in DFT, and its rate takes that stage to be no bottleneck.", "Its highest saddle lies below the free reactants in electronic energy, where transition-state theory overstates the rate. No barrier was sought on the way into the complex before it."]}, "run_times": ["search over shapes, conformers and spins, with the learned potential OrbMol-v2 (33 atoms): 311 s on 16 vCPUs (AMD EPYC).", "ωB97X-D3(BJ) relaxations and vibrations, and single points in four functionals, in PySCF (33 atoms): 7,561 s on 32 vCPUs (AMD EPYC).", "search over shapes, conformers and spins, with the learned potential OrbMol-v2, 3 runs (4 to 20 atoms): 13 to 145 s each on 4 vCPUs (AMD EPYC, Intel Xeon).", "ωB97X-D3(BJ) relaxations and vibrations, and single points in four functionals, in PySCF (4 atoms): 15 s on 4 vCPUs (AMD EPYC).", "ωB97X-D3(BJ) relaxations and vibrations, and single points in four functionals, in PySCF (20 atoms): 1,544 s on 16 vCPUs (AMD EPYC).", "ωB97X-D3(BJ) relaxations and vibrations, and single points in four functionals, in PySCF (17 atoms): 460 s on 8 vCPUs (AMD EPYC).", "search for a reaction's path, with the learned potential OrbMol-v2, 3 runs (37 atoms): 2,117 to 4,615 s each on 16 vCPUs (AMD EPYC, Intel Xeon).", "ωB97X-D3(BJ) relaxation of a complex, its vibrations, and single points in four functionals, in PySCF, 5 runs (37 atoms): 8,086 to 11,245 s each on 32 vCPUs (AMD EPYC).", "ωB97X-D3(BJ) saddle search and vibrations, and single points in four functionals, in PySCF, 2 runs (37 atoms): 21,394 to 26,491 s each on 32 vCPUs (AMD EPYC).", "ωB97X-V saddle search and vibrations, and single points in four functionals, in PySCF (37 atoms): 16,600 s on 32 vCPUs (AMD EPYC)."]}